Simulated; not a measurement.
{"property": "energy of a planar fault", "host": "Nb", "host_structure": "bcc", "fault": "coherent twin boundary on (1 1 2)", "condition": "+3% of normal strain", "series": ["The coherent twin boundary on (1 1 2) in bcc Nb, by normal strain"], "definition": "The energy is the excess over the perfect crystal, for each unit of the fault's area. The crystal is mirrored across the boundary. As it relaxed, its two sides moved 0.5 Å sideways from the ideal structure's. The strain lies along the normal, with the plane's lattice held, and the crystal free to shear. Every functional's energy is at r²SCAN's constant normal stress, and counts the work done against that, which is most of the strain's effect, so their agreement on it says little.", "method": "r²SCAN, with plane waves and PAW, in a periodic cell of 26 atoms with no vacuum, and two boundaries in its 36 Å. Its structure was searched for in the unstrained neutral crystal. The learned potential PET-MAD relaxed 32 shaken starts, of which 24 covered the two sides' translations, and 4 in cells doubled in the plane. r²SCAN relaxed the ideal structure, the potential's lowest and a shake of the best, with the atoms and the cell's third vector free. No atom was added or removed. The best was then shaken and relaxed again with the normal strain, so a quite different form that this favours would be missed. The plane waves faded out smoothly about a cutoff of 330 eV, with Gaussian smearing of 0.2 eV, and energies are taken to zero width. It was relaxed on 14×9×1 k-points, and its energy is on 28×17×3. The DFT code's search for lower electronic states ran on each final structure, and included magnetic ones. PBEsol, RPBE and LDA repeated it as single points on r²SCAN's structures, at 300, 300 and 300 eV. The structures were scaled by 0.991 for PBEsol, 1.008 for RPBE and 0.983 for LDA, which brings the pure host to that functional's own volume. There is no spin–orbit coupling, and no vibration or temperature. Neighbours are listed out to 3.49 Å, or to 1.22 times the nearest one's distance if that is more.", "known_errors": "Boundaries of this sort haven't been checked against measurements. Cells half as long again moved 14 faults' energies by 1.2 mJ/m² (0.5%) on average, and at most by 9 (2.5%). A search with about three times the starts changed none of 19 boundaries drawn at random. A metal's expansion is an estimate, corrected by the finer mesh's stress and a guessed stiffness, and can differ by 0.05 Å from its relaxed structure's. The effect of strain or of carriers hasn't been checked against measurements.", "fault_energy_mJ_per_m2": {"r2SCAN": 226, "PBEsol": 249, "RPBE": 220, "LDA": 259}, "agreement": "The methods agree on the sign. They span 39, or 16% of their mean size.", "at_the_fault_r2SCAN": {"energy_for_each_cell_of_the_plane_meV": 188.8, "area_of_that_cell_ang2": 13.37, "on_the_coarser_mesh_mJ_per_m2": 222, "expansion_along_the_normal_ang": 0.02, "nearest_inequivalent_atoms": [{"element": "Nb", "height_ang": -4.86, "neighbours_ang": "2 Nb at 2.861, 4 Nb at 2.880, 1 Nb at 2.910, 1 Nb at 2.955, 2 Nb at 3.316, 3 Nb at 3.331, 1 Nb at 3.360", "bader_charge_e": 0.0}, {"element": "Nb", "height_ang": -3.48, "neighbours_ang": "4 Nb at 2.859, 2 Nb at 2.881, 1 Nb at 2.944, 1 Nb at 2.989, 1 Nb at 3.281, 4 Nb at 3.318, 1 Nb at 3.368", "bader_charge_e": 0.02}, {"element": "Nb", "height_ang": -2.12, "neighbours_ang": "4 Nb at 2.855, 2 Nb at 2.861, 1 Nb at 2.891, 1 Nb at 2.910, 2 Nb at 3.320, 1 Nb at 3.330, 2 Nb at 3.411", "bader_charge_e": -0.03}, {"element": "Nb", "height_ang": -0.7, "neighbours_ang": "2 Nb at 2.853, 2 Nb at 2.861, 1 Nb at 2.891, 1 Nb at 2.989, 4 Nb at 3.080, 1 Nb at 3.281, 2 Nb at 3.411", "bader_charge_e": 0.01}]}, "perfect_crystal_r2SCAN": {"space_group": "Im-3m (229)", "unstrained_cell_to_which_the_indices_refer": {"a_ang": 3.304, "b_ang": 3.304, "c_ang": 3.304, "alpha": 90.0, "beta": 90.0, "gamma": 90.0}, "bulk_modulus_at_fixed_shape_and_sites_GPa": 174, "stress_xx_yy_zz_GPa_tension_positive": [4.6, 4.4, 5.5], "atoms": [{"element": "Nb", "neighbours_ang": "2 Nb at 2.861, 4 Nb at 2.874, 2 Nb at 2.950, 4 Nb at 3.331, 2 Nb at 3.349", "bader_charge_e": 0.0}]}, "structure_r2SCAN": {"space_group": "Pnnm (58)", "cell_ang": [[2.861, 0.0, 0.0], [0.0, 4.672, 0.0], [0.0, 0.0, 36.161]], "atoms_ang": ["Nb 0.494 2.331 0.690", "Nb 2.421 -0.005 2.079", "Nb 1.483 2.331 3.470", "Nb 0.544 -0.005 4.865", "Nb 2.447 2.331 6.252", "Nb 1.516 -0.005 7.608", "Nb 0.696 2.331 9.027", "Nb 2.127 -0.005 10.434", "Nb 0.086 2.331 11.853", "Nb 1.016 -0.005 13.209", "Nb 1.975 2.331 14.595", "Nb 0.053 -0.005 15.991", "Nb 0.991 2.331 17.382", "Nb 1.925 -0.005 18.771", "Nb -0.002 2.331 20.159", "Nb 0.936 -0.005 21.550", "Nb 1.875 2.331 22.946", "Nb -0.027 -0.005 24.332", "Nb 0.903 2.331 25.688", "Nb 1.723 -0.005 27.107", "Nb 0.293 2.331 28.515", "Nb 2.333 -0.005 29.933", "Nb 1.403 2.331 31.289", "Nb 0.445 -0.005 32.676", "Nb 2.366 2.331 34.072", "Nb 1.429 -0.005 35.463"]}, "run_times": ["r²SCAN relaxation of the perfect crystal, in the DFT code (1 atoms): 10 s on 8 vCPUs (AMD EPYC).", "a search of a boundary's structures on the learned potential PET-MAD (26 atoms): 52 s on 16 vCPUs (AMD EPYC).", "r²SCAN relaxation of a fault, with single points of it and of the perfect crystal, in the DFT code (26 atoms): 2,596 s on 16 vCPUs (Intel Xeon).", "r²SCAN relaxation of a fault under its strain or carriers, with single points of it and of the perfect crystal, in the DFT code (26 atoms): 579 s on 16 vCPUs (AMD EPYC).", "PBEsol search for the perfect crystal's volume, in the DFT code (1 atoms): 4 s on 8 vCPUs (AMD EPYC).", "PBEsol single points on r²SCAN's structures, in the DFT code (26 atoms): 600 s on 16 vCPUs (Intel Xeon).", "RPBE search for the perfect crystal's volume, in the DFT code (1 atoms): 4 s on 8 vCPUs (AMD EPYC).", "RPBE single points on r²SCAN's structures, in the DFT code (26 atoms): 445 s on 16 vCPUs (Intel Xeon).", "LDA search for the perfect crystal's volume, in the DFT code (1 atoms): 4 s on 8 vCPUs (AMD EPYC).", "LDA single points on r²SCAN's structures, in the DFT code (26 atoms): 302 s on 16 vCPUs (Intel Xeon)."]}